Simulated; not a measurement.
{"formula": "MgSnTeO6", "space_group": "P-31c", "property": "band gap", "method": {"name": "HSE06, without phonons or spin–orbit coupling, but for the values that name the coupling", "program": "dft", "known_error": "In our tests on crystals other than halides to which it gave 4 to 6 eV, HSE06 missed 14 measured band gaps by 0.4 eV on average, nearly always too narrow, and 28 edges of absorption by as much, either way."}, "notes": ["HSE06's band edges were sought on its k-mesh, at points where the ground state's bands lie at or near their edges, and where its own levels pointed to a narrower gap. So a place that symmetry doesn't fix is usually taken from those bands, and is only rough.", "The change that spin–orbit coupling makes to the gap is from HSE06 made self-consistent with it.", "Coordinates of k are in the reciprocal axes of the conventional cell."], "structure": {"cell": {"a": 5.198, "c": 9.012}, "sites": [["Mg", "2b", 0, 0, 0], ["Sn", "2c", "1/3", "2/3", 0.25], ["Te", "2d", "2/3", "1/3", 0.25], ["O", "12i", -0.0195, 0.3405, 0.1319]], "relaxed_in": "r²SCAN", "starting_structure": "a guess, made by putting other elements into a known structure and scaling its cell"}, "values": {"band_gap_eV": 4.11, "gap_type": "indirect", "valence_top_at": "near k = (0.65, −0.29, 0.41)", "conduction_bottom_at": "Γ", "least_direct_gap_eV": 4.2, "least_direct_gap_at": "Γ", "band_gap_with_spin_orbit_eV": 4.11, "least_direct_gap_with_spin_orbit_eV": 4.2}, "ground_state": {"method": "r²SCAN", "program": "dft", "energy_above_hull_meV_per_atom": 67, "band_gap_eV": 2.96, "band_gap_with_spin_orbit_eV": 2.97, "magnetic_order": "none"}, "notes_on_the_results": {"notes": ["The remaining notes are on the crystal's structure and ground state.", "The crystal lies 67 meV per atom above another structure of this formula, one built by analogy with a form of MnSnTeO₆, in space group P321."]}, "run_times": {"this_property": ["HSE06 single point with band energies, 2 runs (18 atoms): 14 s (32 k-points, bands at 1 k-point) and 23 s (48 k-points, bands at 3 k-points) on 16 vCPUs (AMD EPYC).", "HSE06+SOC single point with band energies (18 atoms, 32 k-points, bands at 1 k-point): 74 s on 32 vCPUs (AMD EPYC).", "Together these used 49 vCPU-minutes."]}}